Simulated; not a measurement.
{"formula": "AuCr4S8", "space_group": "F-43m", "property": "Bader charges", "method": {"name": "r²SCAN, with Bader's analysis of the density", "program": "our DFT code", "known_error": "In our tests on over 100 crystals, our DFT code's and VASP's mean charges of an element differed by 0.01 e in the median, and by about 0.3 e at most, in perchlorates, where our DFT code's match a calculation with all the electrons."}, "notes": ["Sites are numbered by element in the order of the structure's list, and are given only where an element's atoms differ by 0.05 e or more.", "A Bader charge is not an oxidation state: in a salt it's usually smaller, and in an alloy it also counts how the atoms share the space.", "Our own script averages the atoms' charges, and gives any maximum of the density on a bond between two like atoms of a non-metal or metalloid to those atoms.", "Electrons between the atoms, as in an electride, count as an atom's unless the density has a maximum there.", "The values leave out spin–orbit coupling.", "The remaining notes are on the crystal's structure and ground state.", "Without a U, r²SCAN can turn an insulating sulfide or selenide with moments into a metal, as r²SCAN did GaV₄S₈ in our tests, though most such metals had no gap in HSE06 either.", "r²SCAN can give a metal moments that are too large, or that the real one lacks, and can choose the wrong order."], "values": {"mean_charges_e": {"Au": 0.34, "Cr": 1.39, "S": -0.74}, "charges_of_unlike_sites_e": {"S1": -0.7, "S2": -0.78}, "mean_basin_volumes_Å3": {"Au": 22.7, "Cr": 9.4, "S": 22.8}}, "structure": {"cell": {"a": 9.9}, "sites": [["Au", "4a", 0, 0, 0], ["Cr", "16e", 0.3817, 0.3817, 0.3817], ["S", "16e", 0.1388, 0.1388, 0.1388], ["S", "16e", 0.6188, 0.6188, 0.6188]], "relaxed_in": "r²SCAN", "starting_structure": "a guess, made by putting other elements into a known structure and scaling its cell"}, "ground_state": {"method": "r²SCAN", "program": "our DFT code", "energy_above_hull_meV_per_atom": 90, "magnetic_order": "ferromagnetic"}, "run_times": {"this_property": ["Our DFT code, r²SCAN single point with Bader charges (13 atoms, 7×7×7 k-mesh, spin-polarised): 59 s on 4 vCPUs (AMD EPYC)."]}}